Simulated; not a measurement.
{"property": "nucleation of a metal on a surface: a small cluster, flat against heaped", "metal": "Rh", "atoms": 6, "substrate": "monolayer h-BN", "series": ["Rh clusters on monolayer h-BN, by the number of atoms", "Clusters of 6 atoms on monolayer h-BN, by the metal", "Clusters of 6 Rh atoms, by the substrate"], "slab": "It's one free-standing layer. Its cell has 50 atoms.", "method": "Plane-wave PAW DFT, with a dipole correction, a 2×2 k-mesh and 0.03 eV of Gaussian smearing, from which the energies are extrapolated to none. r²SCAN+rVV10 (cutoff 510 eV) chose the structures. PBEsol (510 eV) and rev-vdW-DF2 (510 eV) relaxed those again wherever they give a value, with no wider search. Each of these has its own lattice constant. HSE06+D3(BJ) (510 eV) gives single points on r²SCAN+rVV10's structures. In the DFT code each final energy had a search for lower electronic states with collinear spins, which doesn't try every magnetic order. There is no spin–orbit, zero-point or thermal term, and no vibrations were calculated. The free atom is in each method's lowest state, which needn't be the real atom's.", "search": "The learned potentials PET-MAD-S v1.6.0 and PET-OMat-S v1.0.0 (with D3) and a third one relaxed 550 random, grown and altered starts, and any that split or came within 4.3 Å of its periodic image was dropped. r²SCAN+rVV10 at 450 eV on a 1×1 k-mesh shifted off Γ began to relax 23 of their low structures, and went on with 7, of which 4 had the full settings. A potential also chose some of the relaxations' steps, but every structure here ends on DFT's own forces (at most 0.06 eV/Å, or 0.08 in the other relaxed methods).", "definitions": "A cluster is heaped if an atom sits on top of others, or stands over 1.2 Å above one and clearly further from the slab, so an upright one counts. Any other is called flat, and can be tilted, puckered or even three-dimensional. Either may be a saddle. One under which a bond of the slab has parted counts apart, as reacted. Reactions, alloying and defects weren't searched for. But for their difference, the energies are of the lower of flat and heaped, and a positive binding is a gain.", "known_errors": "This method missed our own marks against measurements. In r²SCAN+rVV10, dimers' binding on metals had a median error of 47% (0.09 eV; always guessing the measured median gives 34%), too strong in 6 of 14, with the right sign in 10 of 11 changes over 0.1 eV. Lone atoms' binding, nearly all on metals, had a median error of 26% (0.53 eV; always guessing the measured median gives 15%), too strong in 21 of 26, with the right sign in 48 of 62 changes over 0.1 eV. Whether the flat cluster of six is the lower gave the observed wetting in 50 of 59 pairs, and wrongly said 'wets' in 9 and 'does not wet' in 0, while guessing that metals alone are wetted gets 50. No nitride, silica or passivated face was among these. A search of twice the effort from another seed, on 25 random pairs of this sort, ended over 0.1 eV lower for 8 of 129 structures and as much higher for 1 (by at most 1.2 eV, or 11% of that one's binding against free atoms). It found 6 forms that the first hadn't, and missed 3. With a denser mesh (and a metal one layer thicker) or a wider sheet, the binding per atom of 12 clusters of four against free atoms moved by at most 0.09 eV (2%). Heaped less flat moved by at most 0.11 eV (10% of its mean size), but for one case whose new search missed the lowest heap, by 2.0 eV.", "doubts": ["Some of these results are doubtful; see the notes after them."], "energies_eV": {"heaped less flat, for the whole cluster (positive if flat is lower)": {"r²SCAN+rVV10": -2.59, "PBEsol": -2.47, "rev-vdW-DF2": -2.37, "HSE06+D3(BJ)": -2.34}, "binding per atom, against lone adatoms": {"r²SCAN+rVV10": 2.22, "PBEsol": 2.35, "rev-vdW-DF2": 2.27, "HSE06+D3(BJ)": 1.67}, "binding of the last atom, against a lone adatom": {"r²SCAN+rVV10": 3.02, "PBEsol": 3.26, "rev-vdW-DF2": 3.14}, "energy per atom over the bulk metal": {"r²SCAN+rVV10": 2.57, "PBEsol": 2.63, "rev-vdW-DF2": 2.49}, "binding per atom, against free atoms": {"r²SCAN+rVV10": 3.22, "PBEsol": 4.05, "rev-vdW-DF2": 3.62, "HSE06+D3(BJ)": 2.56}, "binding against two clusters, of 4 and 2 atoms": {"r²SCAN+rVV10": 4.36, "PBEsol": 4.37, "rev-vdW-DF2": 4.29, "HSE06+D3(BJ)": 3.15}, "binding against two clusters, of 3 and 3 atoms": {"r²SCAN+rVV10": 4.96, "PBEsol": 5.67, "rev-vdW-DF2": 5.26}}, "agreement_on_the_sign": {"heaped less flat, for the whole cluster (positive if flat is lower)": "all 4 methods agree", "binding per atom, against lone adatoms": "all 4 methods agree"}, "structures_in_r²SCAN+rVV10": {"surface_cell_ang": [[12.5, 0.0], [6.25, 10.82]], "flat": {"shape": "planar", "raised_atoms": 0, "distances_between_neighbours_ang": [2.34, 2.37, 2.37, 2.39, 2.44, 2.45, 2.47, 3.28], "each_atom's_nearest_in_the_slab_ang": ["B 3.09, N 3.14, B 3.33, B 3.37, N 3.37, B 3.48", "N 2.37, B 2.53", "B 2.42, N 2.53", "B 2.38, N 2.74", "N 2.09, B 2.35", "B 2.23, N 2.27"], "heights_over_the_clean_slab's_highest_atom_but_H_ang": [2.7, 2.17, 2.29, 2.36, 2.27, 2.27], "largest_move_of_a_slab_atom_but_H_ang": 0.39, "bader_charge_e": 0.18, "atoms'_Hirshfeld_moments_muB": [1.1, 1.0, 1.2, 1.3, -0.2, -0.5], "moment_of_the_cell_muB": 4.0, "highest_filled_and_lowest_empty_level_on_the_mesh_from_the_vacuum_eV": [-4.47, -4.04], "binding_within_the_cluster_lifted_off_and_frozen_eV": 14.94, "binding_of_that_frozen_cluster_to_the_slab_eV": 1.77, "distance_to_its_periodic_image_ang": 7.2, "atoms_from_its_middle_ang": ["Rh 0.74 -0.87 0.36", "Rh -0.70 0.90 -0.17", "Rh 2.57 0.58 -0.05", "Rh 1.11 2.44 0.01", "Rh -2.66 -0.59 -0.07", "Rh -1.07 -2.45 -0.07"], "nearest_slab_atoms_ang": ["N -2.63 -1.01 -2.12", "B -1.32 -1.73 -2.16", "N -1.37 -3.20 -2.19", "B -2.63 0.45 -2.18", "N -1.38 1.16 -2.42", "B 1.11 2.56 -2.37", "B 2.34 0.42 -2.45", "B -0.12 0.42 -2.59", "N 3.62 1.14 -2.28", "B -3.90 -1.74 -2.15", "N 2.37 3.31 -2.26", "B -0.11 -3.92 -2.33", "N -0.14 3.33 -2.45", "B -1.39 2.61 -2.43", "B -2.63 -3.92 -2.17", "N 2.37 -1.03 -2.59", "N 1.12 1.15 -2.73", "N -3.89 1.16 -2.25", "B 1.11 -1.74 -2.59", "N -0.14 -1.02 -2.65", "B 3.62 2.59 -2.25", "B 4.87 0.42 -2.30", "N -5.14 -1.02 -2.23", "N 1.12 -3.19 -2.49"]}, "heaped": {"shape": "three-dimensional", "raised_atoms": 2, "distances_between_neighbours_ang": [2.31, 2.41, 2.41, 2.42, 2.42, 2.42, 2.43, 2.52, 2.52], "each_atom's_nearest_in_the_slab_ang": ["B 4.43", "N 2.34, B 2.58, B 2.66", "B 4.43", "N 2.34, B 2.58, B 2.66", "N 2.33, B 2.35", "N 2.33, B 2.35"], "heights_over_the_clean_slab's_highest_atom_but_H_ang": [4.28, 2.24, 4.28, 2.24, 2.21, 2.21], "largest_move_of_a_slab_atom_but_H_ang": 0.37, "bader_charge_e": 0.16, "atoms'_Hirshfeld_moments_muB": [0.8, 1.1, 0.8, 1.1, 1.0, 1.0], "moment_of_the_cell_muB": 6.0, "highest_filled_and_lowest_empty_level_on_the_mesh_from_the_vacuum_eV": [-3.96, -3.49], "binding_within_the_cluster_lifted_off_and_frozen_eV": 16.67, "binding_of_that_frozen_cluster_to_the_slab_eV": 2.63, "distance_to_its_periodic_image_ang": 9.1, "atoms_from_its_middle_ang": ["Rh -0.59 -1.00 1.37", "Rh 0.49 -1.69 -0.67", "Rh 0.57 1.01 1.37", "Rh 1.70 0.42 -0.67", "Rh -0.48 1.67 -0.70", "Rh -1.69 -0.42 -0.70"], "nearest_slab_atoms_ang": ["N -2.55 0.02 -2.82", "N -1.29 2.20 -2.82", "N 1.18 -2.14 -2.86", "N 2.44 0.04 -2.86", "B -1.28 -0.71 -3.00", "B -0.03 1.46 -3.00", "B 1.16 -0.67 -2.94", "B -0.08 -2.87 -2.99", "B 2.45 1.50 -2.99", "B -2.55 1.47 -2.75", "B -1.30 3.65 -2.84", "B -3.81 -0.71 -2.84", "N 1.21 2.21 -3.17", "N -1.31 -2.15 -3.16", "N -0.05 0.03 -3.27", "B 3.70 -0.69 -2.79", "B 2.44 -2.86 -2.79"]}}, "states_in_HSE06+D3(BJ)": {"flat": {"moment_of_the_cell_muB": 4.0, "highest_filled_and_lowest_empty_level_on_the_mesh_from_the_vacuum_eV": [-4.78, -3.57]}, "heaped": {"moment_of_the_cell_muB": 6.0, "highest_filled_and_lowest_empty_level_on_the_mesh_from_the_vacuum_eV": [-4.06, -3.02]}, "clean slab": {"band_edges_from_the_vacuum_on_a_3x3_mesh_through_Gamma_eV": [-6.57, -0.9]}, "D3's_part_of_heaped_less_flat_which_can_jump_with_coordination_eV": 0.25}, "lone_adatom": {"binding_against_the_free_atom_eV": {"r²SCAN+rVV10": 1.0, "PBEsol": 1.7, "rev-vdW-DF2": 1.36, "HSE06+D3(BJ)": 0.89}, "in_r²SCAN+rVV10": {"each_atom's_nearest_in_the_slab_ang": ["N 2.12, B 2.28, B 2.29"], "heights_over_the_clean_slab's_highest_atom_but_H_ang": [2.01], "largest_move_of_a_slab_atom_but_H_ang": 0.11, "bader_charge_e": 0.12, "atoms'_Hirshfeld_moments_muB": [0.9], "moment_of_the_cell_muB": 1.0, "highest_filled_and_lowest_empty_level_on_the_mesh_from_the_vacuum_eV": [-4.09, -2.95]}}, "free_atom's_unpaired_electrons": {"r²SCAN+rVV10": 3.0, "PBEsol": 3.0, "rev-vdW-DF2": 3.0, "HSE06+D3(BJ)": 3.0}, "bulk_metal_cohesive_energy_eV": {"r²SCAN+rVV10": 5.79, "PBEsol": 6.67, "rev-vdW-DF2": 6.11}, "clean_slab_in_r²SCAN+rVV10": {"band_edges_from_the_vacuum_on_a_3x3_mesh_through_Gamma_eV": [-6.04, -0.84]}, "other_runs": "Those of the lone adatom, the clean slab and the other references are in this pair's record of two atoms, and each smaller cluster's in its own.", "notes_on_the_results": {"doubts": ["The program questioned the state or energy of the flat cluster in HSE06+D3(BJ) (unconfirmed_state) and the heaped cluster in HSE06+D3(BJ) (unconfirmed_state)."]}, "run_times": ["relaxations with a learned potential, and not DFT, 5 runs (56 atoms): 1 to 29 s each on one shared H100.", "search for a cluster's structures on the learned potential PET-MAD-S v1.6.0 (56 atoms): 339 s on 8 vCPUs (Intel Xeon).", "search for a cluster's structures on the learned potential PET-OMat-S v1.0.0 (56 atoms): 407 s on 8 vCPUs (AMD EPYC).", "r²SCAN+rVV10 points of a first look at a cluster, in the DFT code, 10 runs (56 atoms): 74 to 469 s each on 8 vCPUs (AMD EPYC, Intel Xeon).", "r²SCAN+rVV10 points of a first look at a cluster (first steps chosen on PET-MAD-S v1.6.0, corrected to them), in the DFT code, 6 runs (56 atoms): 69 to 601 s each on 8 vCPUs (AMD EPYC, Intel Xeon).", "r²SCAN+rVV10 points of a first look at a cluster (first steps chosen on PET-OMat-S v1.0.0, corrected to them), in the DFT code, 7 runs (56 atoms): 70 to 255 s each on 8 vCPUs (AMD EPYC, Intel Xeon).", "r²SCAN+rVV10 points that relax a cluster (first steps chosen on PET-OMat-S v1.0.0, corrected to them), in the DFT code, 3 runs (56 atoms): 80 to 398 s each on 8 vCPUs (AMD EPYC, AMD EPYC 9755).", "r²SCAN+rVV10 points that relax a cluster (first steps chosen on PET-MAD-S v1.6.0, corrected to them), in the DFT code, 2 runs (56 atoms): 31 to 90 s each on 8 vCPUs (AMD EPYC).", "r²SCAN+rVV10 points that relax a cluster, in the DFT code, 2 runs (56 atoms): 131 to 213 s each on 8 vCPUs (AMD EPYC 9755, Intel Xeon).", "r²SCAN+rVV10 points that relax a cluster, with the search for lower states (first steps chosen on PET-OMat-S v1.0.0, corrected to them), in the DFT code (56 atoms): 939 s on 16 vCPUs (AMD EPYC).", "r²SCAN+rVV10 points that relax a cluster, with the search for lower states (first steps chosen on PET-MAD-S v1.6.0, corrected to them), in the DFT code, 2 runs (56 atoms): 290 to 311 s each on 16 vCPUs (AMD EPYC).", "r²SCAN+rVV10 points that relax a cluster, with the search for lower states, in the DFT code (56 atoms): 443 s on 16 vCPUs (AMD EPYC).", "PBEsol points that relax a cluster, with the search for lower states, in the DFT code (56 atoms): 143 s on 16 vCPUs (AMD EPYC).", "rev-vdW-DF2 points that relax a cluster, with the search for lower states, in the DFT code (56 atoms): 433 s on 16 vCPUs (Intel Xeon).", "HSE06+D3(BJ) single point of a cluster on its slab, with the search for lower states, in the DFT code, 2 runs (56 atoms): 2,007 to 5,708 s each on 32 vCPUs (AMD EPYC, Intel Xeon).", "r²SCAN+rVV10 single points of a cluster lifted off its slab, with the search for lower states, in the DFT code, 2 runs (6 atoms): 500 to 779 s each on 8 vCPUs (AMD EPYC 9755).", "PBEsol points that relax a cluster, with the search for lower states (first steps chosen on PET-MAD-S v1.6.0, corrected to them), in the DFT code (56 atoms): 188 s on 16 vCPUs (AMD EPYC).", "rev-vdW-DF2 points that relax a cluster, with the search for lower states (first steps chosen on PET-MAD-S v1.6.0, corrected to them), in the DFT code (56 atoms): 282 s on 16 vCPUs (AMD EPYC)."]}